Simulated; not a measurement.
{"formula": "Cs2AsS5", "space_group": "P-1", "property": "Bader charges", "method": {"name": "r²SCAN+rVV10, with Bader's analysis of the density", "program": "our DFT code", "known_error": "In our tests on over 100 crystals, our DFT code's and VASP's mean charges of an element differed by 0.01 e in the median, and by about 0.3 e at most, in perchlorates, where our DFT code's match a calculation with all the electrons."}, "notes": ["Sites are numbered by element in the order of the structure's list, and are given only where an element's atoms differ by 0.05 e or more.", "A Bader charge is not an oxidation state: in a salt it's usually smaller, and in an alloy it also counts how the atoms share the space.", "Our own script averages the atoms' charges, and gives any maximum of the density on a bond between two like atoms of a non-metal or metalloid to those atoms.", "The remaining notes are on the crystal's structure and ground state.", "The gap in r²SCAN+rVV10 is typically 20 to 30% too narrow, by our tests."], "values": {"mean_charges_e": {"Cs": 0.83, "As": 1.14, "S": -0.56}, "charges_of_unlike_sites_e": {"S1": -0.8, "S2": -0.86, "S3": -0.79, "S4": -0.05, "S5": -0.31}, "mean_basin_volumes_Å3": {"Cs": 38.3, "As": 14.9, "S": 32.0}}, "structure": {"cell": {"a": 7.158, "b": 7.173, "c": 9.828, "alpha": 87.85, "beta": 88.15, "gamma": 86.97}, "sites": [["Cs", "2i", 0.1858, 0.3449, 0.3596], ["Cs", "2i", 0.2288, 0.7812, 0.9736], ["As", "2i", 0.2493, 0.2861, 0.7784], ["S", "2i", 0.0118, 0.1623, 0.7021], ["S", "2i", 0.2649, 0.2807, 0.9965], ["S", "2i", 0.3147, 0.539, 0.6722], ["S", "2i", 0.4149, 0.8987, 0.4554], ["S", "2i", 0.4893, 0.922, 0.2573]], "relaxed_in": "r²SCAN+rVV10", "starting_structure": "a guess, made by putting other elements into another crystal's structure, and relaxing or resizing it with learned potentials"}, "ground_state": {"method": "r²SCAN+rVV10", "program": "our DFT code", "energy_above_hull_meV_per_atom": 0, "magnetic_order": "none"}, "run_times": {"this_property": ["Our DFT code, r²SCAN+rVV10 single point with Bader charges (16 atoms, 90 k-points): 30 s on 16 vCPUs (Intel Xeon)."]}}